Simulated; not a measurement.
{"title": "Ordered monolayers of R–COOH (R = 1H,1H,2H,2H-perfluorodecyl) on bare monoclinic HfO₂(-111)", "method": "Plane-wave PAW DFT in VASP 6.6.1, at 0 K with no vibrations. rev-vdW-DF2 relaxed the structures, and r²SCAN+rVV10, optB88-vdW and BEEF-vdW are single points on those. The three vdW-DFs use VASP's recommended PAW datasets at 500 eV, and r²SCAN+rVV10 harder ones at 600 eV. The single points have real-space projectors, a dipole correction and on a metal a finer mesh of k-points than the relaxations. Smearing is Gaussian, of 0.15 eV on a metal and otherwise 0.03, and energies are extrapolated to none. At each density, rigid molecules with extended chains were packed from random starts, the learned potential PET-MAD-S with D3 relaxed and varied the best of those, and DFT relaxed the lowest few. The free molecule is the lowest of up to four conformers, with its chain extended. A second search on the potential began from the lowest arrangements of the heads and their protons that it had found with ethyl tails.", "known_errors": "This kind of calculation missed our marks against measured monolayers, each of which was compared at its measured density, or else at the one with the lowest energy per molecule. For 33 layers the change of work function was off by 0.5 to 0.6 eV (69 to 87%, by the functional), mostly too negative, which is about as poor as guessing one value. Only 8 of those were measured from a clean face, and there rev-vdW-DF2 was off by 0.4 eV (56%). The tilts of 22 were off by 23° (109%), mostly too large. The thicknesses of 13 were off by 18%, and the densities of 18 by 19%, both mostly too small. The energies are unchecked. A second, harder search of 55 random layers found a packing over 0.1 eV lower for 3 of them, by up to 0.3 eV (16%). It moved their changes of work function, which depend strongly on the packing, by about 0.14 eV (12%) on average, and by up to 1.6 eV. Finer k-points moved 16 layers' energies by at most 0.02 eV (0.3% on average). The layer is a perfect crystal with at most three molecules in its cell, on a flat face. So small a cell can space the heads unevenly, which overstates a layer's crowding. A real layer has disordered chains, domains and pinholes, and may rebuild the face, as thiolates do on Cu, Ag and Au by binding adatoms. The search started from the stated form of the head, with acidic protons free to move, so another form may be lower. No barrier to forming the layer, or to its falling apart, was calculated. The energies leave out the entropy that a gas loses on binding, and any solvent, so they don't by themselves say which density forms. ", "face": {"name": "bare monoclinic HfO₂(-111)", "made": "The slab was cut from the bulk crystal, with 3 trilayers, of which the lowest is held. Its back is bare and relaxed. It keeps the lattice constants of r²SCAN+rVV10, and was relaxed again in each layer's own cell."}, "molecule": {"formula": "C₁₁H₅F₁₇O₂", "smiles": "OC(=O)CCC(F)(F)C(F)(F)C(F)(F)C(F)(F)C(F)(F)C(F)(F)C(F)(F)C(F)(F)F", "R": "1H,1H,2H,2H-perfluorodecyl"}, "equation": "R–COOH → RCOO* + H*", "notation": "* marks what is on the face, and a negative energy is downhill from the clean face and the gas. The H* is on one of the face's anions. A tilt is from the face's normal, and the thickness runs from the clean face's highest atom to each molecule's highest, both other than H, and is averaged over the cell's molecules. The change of work function is that of the vacuum level over the face, against that under the slab. It leaves out band bending.", "layers": [{"molecules_per_nm²": 3.44, "area_per_molecule_Å²": 29.1, "molecules_in_the_cell": 3, "k_points": "2×3", "energy_of_the_equation_per_molecule_eV": {"rev-vdW-DF2": -2.92, "r²SCAN+rVV10": -3.39, "optB88-vdW": -3.54, "BEEF-vdW": -2.74}, "energy_per_area_in_rev-vdW-DF2_eV_per_nm²": -10.0, "change_of_work_function_eV": {"rev-vdW-DF2": -0.48, "r²SCAN+rVV10": -0.47, "optB88-vdW": -0.47, "BEEF-vdW": -0.36}, "tilt_of_each_tail_degrees": [35, 32, 38], "thickness_Å": 13.3, "gauche_bonds_within_the_cell's_tails": 1, "each_molecule's_bonds_to_the_face_Å": ["O–Hf 2.25, O–Hf 2.29", "O–Hf 2.17, O–Hf 2.25", "O–Hf 2.19, O–Hf 2.21"], "packings_relaxed_with_the_potential": 477, "DFT's_other_packings_above_it_eV_per_molecule": [0.09]}, {"molecules_per_nm²": 2.29, "area_per_molecule_Å²": 43.7, "molecules_in_the_cell": 1, "k_points": "3×3", "energy_of_the_equation_per_molecule_eV": {"rev-vdW-DF2": -3.17, "r²SCAN+rVV10": -3.64, "optB88-vdW": -3.73, "BEEF-vdW": -2.85}, "energy_per_area_in_rev-vdW-DF2_eV_per_nm²": -7.3, "change_of_work_function_eV": {"rev-vdW-DF2": -1.52, "r²SCAN+rVV10": -1.52, "optB88-vdW": -1.52, "BEEF-vdW": -1.44}, "tilt_of_each_tail_degrees": [56], "thickness_Å": 10.0, "gauche_bonds_within_the_cell's_tails": 1, "each_molecule's_bonds_to_the_face_Å": ["O–Hf 2.17, O–Hf 2.23"], "packings_relaxed_with_the_potential": 226, "DFT's_other_packings_above_it_eV_per_molecule": [0.06]}], "between_the_densities": {"molecules_per_nm²_with_the_lowest_energy_per_molecule": {"rev-vdW-DF2": 2.29, "r²SCAN+rVV10": 2.29, "optB88-vdW": 2.29, "BEEF-vdW": 2.29}, "one_density_is_within_0.05_eV_of_the_lowest_in_every_method": true, "energy_of_each_added_molecule_eV": {"from 2.29 to 3.44 per nm²": {"rev-vdW-DF2": -2.4, "r²SCAN+rVV10": -2.9, "optB88-vdW": -3.2, "BEEF-vdW": -2.5}}, "note": "An added molecule's energy is a small difference between two layers, which magnifies their errors several times."}, "structure_of_one_layer": {"molecules_per_nm²": 3.44, "cell_Å": [[6.926, 11.033, 0.0], [-5.605, 3.678, 0.0], [0.0, 0.0, 42.0]], "atoms_Å": ["O 2.32 6.85 1.00 held", "O -0.62 7.77 1.45 held", "O -1.22 4.18 1.55 held", "Hf -1.77 9.66 1.90 held", "O 2.56 4.31 1.95 held", "Hf -1.81 6.23 2.16 held", "Hf 0.65 3.77 2.45 held", "O -3.83 5.67 2.14 held", "Hf -5.03 3.99 2.42 held", "O 0.22 5.78 2.94 held", "O 0.09 9.56 3.15 held", "O 2.91 6.74 3.49 held", "O -1.88 6.58 4.12", "O 1.04 3.84 4.50", "O -5.37 3.96 4.74", "Hf -0.12 5.70 5.04", "O -1.39 4.10 5.21", "Hf 0.38 9.61 5.29", "Hf 2.93 7.16 5.48", "O -1.56 9.02 5.54", "Hf -2.82 7.46 5.75", "O -3.82 5.52 6.06", "O 1.61 5.59 6.27", "O -1.14 6.53 6.61", "O 0.38 10.05 7.34", "O 3.26 7.14 7.65", "O -3.11 7.44 7.89", "Hf -4.15 5.40 8.18", "O -5.38 3.82 8.49", "Hf 1.92 5.70 8.43", "Hf -1.13 6.83 8.63", "O 0.01 5.08 8.65", "Hf -0.55 10.98 8.91", "O -1.64 8.98 9.41", "O -2.39 5.35 9.27", "O 0.46 2.65 9.80", "O -3.95 3.17 1.00 held", "O 5.65 11.45 1.45 held", "O -0.56 11.53 1.55 held", "Hf -2.43 2.31 1.90 held", "O 3.22 11.66 1.95 held", "Hf 4.45 9.91 2.16 held", "Hf 1.31 11.13 2.45 held", "O 2.43 9.34 2.14 held", "Hf 1.24 7.67 2.42 held", "O 0.88 13.13 2.94 held", "O -0.57 2.21 3.15 held", "O -3.36 3.06 3.49 held", "O 4.39 10.26 4.13", "O 1.69 11.20 4.52", "O 0.89 7.63 4.74", "Hf 0.54 13.07 5.06", "O 4.87 7.78 5.23", "Hf -0.28 2.26 5.30", "Hf -3.34 3.51 5.47", "O -2.22 1.68 5.56", "Hf 3.45 11.14 5.77", "O 2.44 9.16 6.04", "O 2.30 12.98 6.28", "O 5.15 10.24 6.64", "O -0.22 2.70 7.33", "O -3.01 3.58 7.62", "O 3.04 11.04 7.86", "Hf 2.11 9.06 8.13", "O 0.82 7.49 8.32", "Hf 2.71 13.05 8.42", "Hf 5.15 10.59 8.68", "O 0.78 12.46 8.72", "Hf -1.31 3.50 8.91", "O -2.22 1.54 8.98", "O 3.86 9.01 9.15", "O 1.07 9.83 9.83", "O -0.44 11.60 11.08", "C -0.39 12.79 11.57", "O -0.28 13.88 10.93", "C -0.45 12.84 13.09", "C -1.03 14.14 13.65", "C -0.99 14.14 15.17", "F 0.32 13.98 15.60", "F -1.71 13.07 15.66", "C -1.55 15.44 15.82", "F -0.74 16.48 15.43", "F -2.80 15.67 15.31", "C -1.64 15.46 17.39", "F -2.45 14.44 17.78", "F -0.38 15.24 17.88", "C -2.19 16.80 18.00", "F -1.39 17.84 17.60", "F -3.45 17.02 17.52", "C -2.26 16.79 19.58", "F -3.06 15.76 19.96", "F -1.00 16.58 20.07", "C -2.83 18.11 20.22", "F -2.10 19.18 19.77", "F -4.12 18.27 19.80", "C -2.81 18.13 21.79", "F -3.46 17.02 22.26", "F -1.52 18.10 22.22", "C -3.49 19.38 22.44", "F -2.91 20.52 22.02", "F -3.34 19.28 23.78", "F -4.81 19.42 22.16", "H 0.59 12.69 13.46", "H -1.02 11.97 13.45", "H -2.08 14.26 13.34", "H -0.47 15.01 13.28", "O 1.75 6.19 10.54", "C 0.80 6.77 11.18", "O -0.37 6.96 10.74", "C 1.19 7.28 12.55", "C 0.05 7.94 13.33", "C 0.59 8.62 14.56", "F 1.33 9.74 14.18", "F 1.45 7.79 15.24", "C -0.52 9.08 15.55", "F -1.41 9.85 14.85", "F -1.16 7.95 15.99", "C -0.03 9.89 16.80", "F 0.95 9.18 17.42", "F 0.48 11.08 16.36", "C -1.15 10.20 17.87", "F -2.21 10.78 17.23", "F -1.55 9.01 18.41", "C -0.69 11.13 19.04", "F 0.35 10.52 19.67", "F -0.26 12.32 18.53", "C -1.80 11.44 20.11", "F -2.86 12.03 19.48", "F -2.20 10.27 20.68", "C -1.34 12.40 21.27", "F -0.28 11.84 21.92", "F -0.96 13.60 20.74", "C -2.44 12.71 22.35", "F -3.50 13.33 21.79", "F -1.89 13.54 23.27", "F -2.85 11.58 22.97", "H 2.02 7.99 12.38", "H 1.62 6.44 13.12", "H -0.70 7.19 13.62", "H -0.46 8.70 12.71", "O -4.07 2.58 10.56", "C -3.11 2.90 11.35", "O -1.96 3.29 10.98", "C -3.38 2.79 12.83", "C -4.20 3.94 13.43", "C -3.48 5.27 13.40", "F -3.40 5.72 12.08", "F -2.18 5.16 13.84", "C -4.15 6.46 14.17", "F -3.46 7.60 13.84", "F -5.43 6.58 13.68", "C -4.21 6.34 15.73", "F -5.02 5.28 16.05", "F -2.96 6.07 16.21", "C -4.77 7.62 16.46", "F -3.97 8.68 16.15", "F -6.02 7.87 15.97", "C -4.84 7.52 18.03", "F -5.65 6.47 18.36", "F -3.59 7.27 18.50", "C -5.40 8.82 18.73", "F -4.60 9.87 18.40", "F -6.66 9.06 18.26", "C -5.47 8.73 20.29", "F -6.28 7.69 20.64", "F -4.22 8.50 20.79", "C -6.02 10.01 21.00", "F -5.22 11.08 20.77", "F -6.05 9.78 22.33", "F -7.27 10.31 20.58", "H -2.41 2.73 13.35", "H -3.94 1.87 13.01", "H -4.45 3.69 14.47", "H -5.15 4.07 12.88", "H -1.66 8.88 10.38", "H 1.48 10.27 10.60", "H 0.59 2.42 10.74"]}, "run_times": ["rev-vdW-DF2 relaxation of a molecule in VASP, with the learned potential PET-MAD-S choosing the steps, 2 runs (35 atoms): 858 to 1,319 s each on 32 vCPUs (AMD EPYC).", "single points of a molecule in VASP, in rev-vdW-DF2, optB88-vdW, BEEF-vdW (35 atoms): 770 s on 32 vCPUs (Intel Xeon).", "single points of a molecule in VASP, in r²SCAN+rVV10 (35 atoms): 726 s on 32 vCPUs (AMD EPYC).", "search over packings with the learned potential PET-MAD-S and D3, 6 runs (105 to 177 atoms): 1,241 to 3,502 s each on 32 vCPUs (AMD EPYC, Intel Xeon).", "rev-vdW-DF2 relaxation in VASP, with the learned potential PET-MAD-S choosing the steps, 7 runs (71 to 177 atoms): 648 to 2,313 s each on 32 vCPUs (AMD EPYC, Intel Xeon).", "single points in VASP, in rev-vdW-DF2, optB88-vdW, BEEF-vdW, 3 runs (71 to 177 atoms): 845 to 3,265 s each on 32 vCPUs (AMD EPYC, Intel Xeon).", "single points in VASP, in r²SCAN+rVV10, 4 runs (36 to 177 atoms): 738 to 2,831 s each on 32 vCPUs (AMD EPYC).", "single points in VASP, in rev-vdW-DF2, with spin, 2 runs (71 to 177 atoms): 836 to 3,267 s each on 32 vCPUs (AMD EPYC).", "search over packings with the learned potential PET-MAD-S and D3, 6 runs (47 to 71 atoms): 266 to 613 s each on 16 vCPUs (AMD EPYC).", "rev-vdW-DF2 relaxation in VASP, with the learned potential PET-MAD-S choosing the steps, 2 runs (36 atoms): 893 to 1,187 s each on 16 vCPUs (AMD EPYC, Intel Xeon).", "single points in VASP, in rev-vdW-DF2, optB88-vdW, BEEF-vdW (36 atoms): 1,134 s on 16 vCPUs (AMD EPYC)."]}